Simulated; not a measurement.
{"what": "One F atom of 5 eV hits bare monoclinic HfO₂(-111), along the normal, as an ion from a plasma would", "aimed_at": "point 1 of an evenly scattered sequence", "series": "Other records change one of the energy, the projectile, the angle, the aim and the surface.", "method": "Born–Oppenheimer dynamics on r²SCAN forces from plane-wave PAW DFT in VASP, at a cutoff of 400 eV, with the PAW files O_GW_new, Hf_sv_GW and F_GW_new, the Γ point, Gaussian smearing of 0.08 eV and no dipole correction. Our script moved the atoms by velocity Verlet, with a varying time step. The slab was relaxed in r²SCAN, to forces of 0.03 eV/Å, and starts at rest, with no thermal or zero-point motion. The F arrives as a neutral atom with 5 eV far from the surface, and stands for an ion that has been neutralised on its way in. It starts spin-polarised, and the total spin is free to change. The atoms at the slab's back are on weak springs, with friction and a mass of at least 16 daltons, so that they take up the shock as a deep solid would. Atoms over 4.6 Å to the side of the first contact have a weaker friction, which takes up what would have spread sideways, unless the projectile has touched them or they're off their sites. Spin-polarised states are tried as atoms come loose. They're also tried every 70 steps while a bond is broken. If a trial's state is lower, and the atom or group that gains the moment is loose, that gets the difference back as motion, having been pulled back by too high a state. Otherwise the difference is lost. Whatever comes clear of the slab is taken out of the cell, and its energy is corrected for the rest of its way by calculating it and the slab apart. The run ends 60 fs after the last atom had 1 eV or was on its way out, or at a limit of time or steps. It goes on for up to 510 fs after the hardest collision while a halogen, or a projectile heavier than He, is driven in and most of the energy is potential, since it may then rebound. If a bond has changed, an atom other than H is over 2 Å from its place, or the slab has gained or lost an atom, it's then relaxed with its back held, which is a sudden quench.", "surface": "The slab was cut from the bulk crystal, with 3 trilayers, of which the lowest is held. Its back is bare and relaxed. For this impact it was thickened by 3.2 Å of its crystal. The cell is Hf₄₈O₉₆, over 131 Å², and 12.0 Å thick. Here only 27 atoms count as its back, and the rest are free.", "known_errors": "This is one trajectory, and no yield or mean. The first collision changes smoothly with the aim and the energy, but what leaves and what damage stays can change wholly with a shift of a few tenths of an Å, as a real surface's vibrations would bring. The surface is undamaged, where one under a plasma is soon disordered. The electrons stay in their ground state, so an ion's neutralisation energy and any heating of the electrons are left out. Along the part of its path that lies no more than 1 Å outside the slab, Lindhard and Scharff's formula puts the projectile's loss to them at 0.7 eV (14% of its energy), which is only a rough guide for so slow an atom, and ignores the slab's gap, which should lessen it. The usual cells' sizes and frictions were tested with the learned potential NEP89 and a ZBL repulsion, on 780 impacts of Ar at 25 to 75 eV on 13 surfaces, against cells of about 800 to 1,500 atoms, which for the amorphous ones were wider but no deeper. The projectile's fate was the same in 97%, and the energy that it kept differed by a mean 0.4% of the impact's. Where either cell lost an atom off its top, both lost as many in about 70%. The counts of broken bonds differed by 28% of their mean. This sort of impact hasn't been checked against measurements.", "doubts": ["Some of these results are doubtful; see the notes after them."], "depths": "Depths count down from the host's top, which is the highest atom of its own elements in the slab at rest, outside any loose molecule, and are negative above that. Bonds are judged by distance.", "first_atoms_near_the_line_of_flight_in_r²SCAN": [{"atom": "O", "depth_Å": 1.17, "off_the_line_by_Å": 0.8, "bonded_to": "3 Hf", "its_shortest_bond_Å": 2.07, "Bader_charge_e": -1.32}, {"atom": "Hf", "depth_Å": 1.18, "off_the_line_by_Å": 1.59, "bonded_to": "6 O", "its_shortest_bond_Å": 2.0, "Bader_charge_e": 2.62}, {"atom": "O", "depth_Å": 3.14, "off_the_line_by_Å": 1.78, "bonded_to": "3 Hf", "its_shortest_bond_Å": 2.0, "Bader_charge_e": -1.28}, {"atom": "O", "depth_Å": 5.07, "off_the_line_by_Å": 0.73, "bonded_to": "4 Hf", "its_shortest_bond_Å": 2.14, "Bader_charge_e": -1.36}], "outcome_in_r²SCAN": "The F stays, and once relaxed lies 0.7 Å above the host's top, bonded to 1 Hf (1.93 Å). Nothing leaves within 252 fs. Once relaxed, the slab's remaining atoms are within 0.3 Å of their places, and no bond between them is broken or new.", "the_trajectory_in_r²SCAN": {"fs": 252, "steps": 109, "the_projectile's_greatest_depth_Å": 0.39, "its_closest_approaches_Å": {"Hf": 1.69, "O": 1.58}, "greatest_kinetic_energy_of_one_of_the_slab's_atoms_eV": {"O": {"in_the_trajectory": 2.79, "from_a_head-on_collision_of_two_free_atoms": 4.96}, "Hf": {"in_the_trajectory": 0.51, "from_a_head-on_collision_of_two_free_atoms": 1.74}}, "where_the_energy_is_at_the_end_eV": {"the_motion_of_all_that_left": 0.0, "the_motion_of_all_that_stayed": 4.32, "potential_energy": -0.26, "taken_up_by_friction": 1.09, "lost_by_the_total's_error": -0.16}, "some_steps": {"columns": ["fs", "the projectile's depth, Å", "its kinetic energy, eV", "its nearest atom, Å", "the slab's kinetic energy, eV", "the potential energy, eV"], "rows": [[1.2, -2.46, 5.24, "O 3.37", 0.0, -0.24], [9.8, -1.83, 5.43, "O 2.93", 0.01, -0.44], [18.2, -1.2, 5.63, "O 2.51", 0.06, -0.73], [26.6, -0.57, 5.48, "O 1.98", 0.13, -0.69], [35.6, 0.05, 3.12, "O 1.59", 0.81, 0.99], [41.1, 0.27, 0.59, "O 1.67", 2.35, 1.98], [59.1, 0.14, 0.59, "Hf 2.13", 3.54, 0.77], [87.6, 0.03, 0.65, "Hf 2.44", 1.73, 2.54], [114.6, 0.39, 0.21, "O 1.95", 2.45, 2.24], [144.6, 0.11, 0.69, "Hf 2.12", 3.01, 1.05], [210.6, -0.55, 0.08, "Hf 1.94", 3.55, 0.7], [252.3, -0.68, 0.13, "Hf 1.96", 4.19, -0.26]]}}, "the_hardest_collision": {"about": "The step with the greatest force on the projectile, before anything had left. Its potential energy counts from the slab at rest and the projectile far away, and is a single point in each method on r²SCAN's structures.", "fs": 41.1, "depth_Å": 0.27, "nearest_atom": "O", "distance_Å": 1.67, "r²SCAN_force_eV_per_Å": 13.5, "the_projectile's_kinetic_energy_eV": 0.59, "potential_energy_eV": {"r²SCAN": 1.98, "r²SCAN+rVV10": 1.85, "PBEsol": 1.45, "RPBE": 2.66}, "the_methods'_spread": "1.21 eV, which is 24% of the impact's energy"}, "afterwards": {"about": "The slab was relaxed in r²SCAN to forces of 0.06 eV/Å, which can leave a few tenths of an eV of strain. The lasting energy is that of this slab over the untouched slab's and the free projectile's. The other methods' are single points on r²SCAN's structures.", "lasting_energy_eV (negative is downhill)": {"r²SCAN": -3.02, "r²SCAN+rVV10": -3.11, "PBEsol": -3.17, "RPBE": -2.66}, "methods_on_its_sign": "they agree", "net_moment_before_and_after_μB": [0.0, 1.0], "the_projectile's_place": "1.83 -1.82 0.67"}, "starting_structure": {"about": "36 atoms at and beneath the first contact, relaxed in r²SCAN. All places are in Cartesian Å, with x and y from the aim, and z from the host's top. The line of flight crosses x = y = 0 at z = 2.00.", "cell": [[11.87, 0.0, 0.0], [-4.945, 11.033, 0.0], [0.0, 0.0, 26.0]], "r²SCAN_gap_on_these_k-points_eV": 4.42, "atoms": ["O 0.83 2.14 0.00", "O -2.49 -2.45 -0.44", "O 3.78 1.22 -0.44", "O -1.90 1.15 -0.56", "O 3.71 -2.53 -0.56", "Hf -0.69 3.01 -0.90", "Hf -1.35 -4.34 -0.90", "Hf 4.92 -0.66 -0.90", "O -0.06 -2.66 -0.96", "O 0.60 4.69 -0.96", "O 0.72 -0.34 -1.17", "Hf -1.30 -0.92 -1.18", "Hf 1.92 1.33 -1.43", "Hf -4.34 -2.35 -1.43", "Hf 1.85 -2.13 -1.48", "Hf -3.76 1.55 -1.48", "O -3.33 -0.46 -1.97", "O 2.93 3.22 -1.97", "O 2.27 -4.14 -1.97", "O 3.08 -0.56 -2.18", "O -2.53 3.12 -2.18", "O 0.24 2.26 -2.50", "O -1.24 -1.28 -3.14", "O 1.46 -2.20 -3.54", "O -4.14 1.48 -3.54", "O 2.26 1.37 -3.76", "Hf -2.99 -0.39 -4.08", "O -1.72 1.22 -4.22", "Hf 2.77 -0.61 -4.30", "Hf -2.83 3.07 -4.30", "Hf 0.22 1.81 -4.49", "O -0.90 3.64 -4.62", "O -1.56 -3.72 -4.62", "Hf -0.30 -2.14 -4.77", "O 0.70 -0.19 -5.07", "O -1.97 -1.20 -5.65"]}, "notes_on_the_results": {"doubts": ["The total energy rose by up to 0.16 eV (3% of the impact's energy)."]}, "run_times": ["r²SCAN relaxation in VASP (144 atoms): 2,528 s on 32 vCPUs (Intel Xeon).", "single points of a free atom or molecule in VASP, in several spin states (r²SCAN) (1 atoms): 80 s on 16 vCPUs (AMD EPYC).", "a leg of a r²SCAN trajectory in VASP, 5 runs (145 atoms): 3,048 to 7,741 s each on 32 vCPUs (AMD EPYC, Intel Xeon).", "single points in VASP (r²SCAN, r²SCAN+rVV10, PBEsol, RPBE), 3 runs (144 to 145 atoms): 798 to 957 s each on 32 vCPUs (Intel Xeon).", "single points of a free atom or molecule in VASP, in several spin states (r²SCAN, r²SCAN+rVV10, PBEsol, RPBE) (1 atoms): 267 s on 16 vCPUs (AMD EPYC).", "r²SCAN relaxation in VASP, after an impact (145 atoms): 1,899 s on 32 vCPUs (AMD EPYC).", "r²SCAN single point in VASP, with Bader's charges by critic2 (144 atoms): 340 s on 32 vCPUs (Intel Xeon)."]}